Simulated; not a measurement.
{"material": "P4₂/mnm MoO₂(100) on Fm-3m LiI(100)", "family": "metals on semiconductors and insulators", "design": {"substrate": "LiI", "film": "MoO2 P4_2/mnm", "fit": 1}, "method": "One abrupt interface between two stoichiometric slabs in vacuum, at 0 K, with the film strained to the substrate. Indices are on the axes of each space group's standard setting. Each crystal was relaxed beforehand in r²SCAN+rVV10 in VASP. The learned potential PET-MAD ranked its faces and endings, and with D3 chose the arrangement, and but for magnetic metals and some other magnets set the film's thinning and inner displacements and each slab's far face, which DFT holds as they are. r²SCAN+rVV10 in our DFT code (PAW, 480 eV, dipole correction) relaxed up to 6 Å on each side of the interface, and the same atoms of each slab alone, for up to three pairs of endings. The values are those of the pair with the highest work of separation less the cost of its two cuts, which is the potential's less what the bare slabs gain in DFT. Band edges are those of the unstrained bulk crystals in HSE06, plus any spin–orbit shift from r²SCAN in VASP, lined up by the atoms' potentials in each slab's middle, and followed to the interface along any field there.", "check_against_measurements": {"summary": "The barriers were compared with published measurements on 249 pairs, whatever face was measured and with a pair's two barriers related by its measured gap, and were 0.45 eV off for electrons and 0.53 for holes (root mean square), with the largest misses on wide gaps. Their differences between two substrates under one metal beat predicting none, though for electrons only narrowly without the gaps of over 5 eV, but those between two metals on one substrate didn't: they were 0.44 eV off against 0.38, though 70% of those measured at 0.2 eV or more had the right sign. The works were compared with those of 62 pairs, mostly from liquid drops on ceramics or glass and then raised by 28% (the median by which the solid metals' calculated surface energies exceed their liquids' measured surface tensions), and were 0.76 J/m² too high on average, most of all on nitrides, SiC and diamond, and their differences were worse than predicting none (1.04 against 0.54 J/m²). The dipole is unchecked. Where two metals' barriers were calculated to differ by 0.65 eV or more, the measured difference was typically a third of that, so a ranking of metals is the calculation's, and may not hold in real contacts. The 25 electron barriers that were calculated at 0.6 eV or less, with 1.5 eV or more for holes, were 0.5 eV too low on average. About a fifth of the library was added after this comparison: most of its magnets, ordered alloys and semimetals, every crystal of over 24 atoms, and those with Pr, Nd or a noble gas. Eleven electron barriers with those metals, seven of them Cr's, were then 0.77 eV off, or 0.43 without Cr on BN, which was 2.2 eV too low. Three more were stopped unfinished.", "properties": {"electron barrier": {"bar": "missed, with an error in a change of substrate of 0.63 eV, against a bar of 0.40 and 1.31 for predicting no change", "least_change_taken_as_resolved": "0.65 eV"}, "hole barrier": {"bar": "missed, with an error in a change of substrate of 0.80 eV, against a bar of 0.40 and 1.71 for predicting no change", "least_change_taken_as_resolved": "0.8 eV"}}, "failed": {"a barrier's change between two metals on one substrate": "an error of 0.44 eV, against a bar of 0.40 and 0.38 for predicting no change", "work of separation": "an error in a change of 1.04 J/m², against a bar of 0.45 and 0.54 for predicting no change"}}, "known_limit": "Against measurements of liquid metals on crystals with a gap, this method's works of separation did worse than predicting no change. They are those of ideal, clean faces, and can be many times the measured ones, above all on diamond, SiC and nitrides. Our DFT code often warns that a k-mesh, which is shifted off Γ, lacks the crystal's symmetry. For 107 bulk crystals with that warning, the HSE06 gaps were within 0.1 eV of VASP's. Its effect on the slabs is untested.", "warnings": ["MoO₂ is taken to have no magnetic order, and so has no spin here, whether or not r²SCAN would give it a moment.", "Nothing tests how far the two crystals would react in time, or whether this interface could be grown. Other faces, endings or oxygen contents can give very different values."], "caution": "Some of these results are doubtful; see the notes after them.", "substrate": {"formula": "LiI", "space_group": "Fm-3m", "lattice_lengths_A": [5.97, 5.97, 5.97], "face": "(100)", "cells_in_the_ending": 1, "outer_planes_before_relaxing": "LiI, LiI at 3.0 Å", "on_the_relaxed_bare_face": "each element's outermost atom lies at a depth of 0.0 Å for I and 0.3 Å for Li", "hse06_gap_eV": 4.96, "r2scan_rvv10_gap_without_spin_orbit_coupling_eV": 4.96, "spin_orbit_coupling_included": true, "bare_ionisation_energy_eV": 6.11, "bare_electron_affinity_eV": 1.15}, "film": {"formula": "MoO2", "space_group": "P4_2/mnm", "lattice_lengths_A": [4.912, 4.912, 2.706], "face": "(100)", "cells_in_the_ending": 1, "outer_planes_before_relaxing": "O, Mo at 1.1 Å, O at 2.1 Å, O at 2.5 Å", "on_the_relaxed_bare_face": "each element's outermost atom lies at a depth of 0.0 Å for O and 1.3 Å for Mo", "note": "The lattice lengths are the unstrained crystal's, and the bare levels the strained film's.", "bare_work_function_eV": 6.14}, "fit": "9 cells of MoO₂(100) on 7 of LiI(100), with [013] along [01-3], in 124.7 Å² and 233 atoms; the film is strained by +4.8% and −0.5% in the plane and −2.9% along its normal", "values": {"electron_barrier_eV": 4.91, "hole_barrier_eV": 0.05, "work_of_separation_J_per_m2": 0.34, "shortest_distance_across_A": 1.97, "interface_dipole_eV": 0.08}, "standard_errors": {"electron_barrier_eV": 0.2, "hole_barrier_eV": 0.2, "interface_dipole_eV": 0.2}, "definitions": {"electron_barrier_eV": "The substrate's conduction edge less the Fermi level.", "hole_barrier_eV": "The Fermi level less the substrate's valence edge.", "work_of_separation_J_per_m2": "The energy to part the interface into two relaxed slabs, with the film still strained.", "shortest_distance_across_A": "The shortest distance between an atom of the substrate and one of the film.", "interface_dipole_eV": "How far joining raises the film's levels against the substrate's, from where a common vacuum level puts them.", "standard_errors": "Rough allowances for tied endings, a field in a slab, charge in r²SCAN's bands or a semimetal's gap on the k-mesh. They aren't statistical, and leave out the method's own error."}, "search": ["the learned potential PET-MAD, with D3's dispersion, relaxed 32 placings, and has a work of separation of 0.24 J/m² for this one", "LiI ends, before relaxing and in one cell of its face, in LiI, LiI at 3.0 Å", "MoO₂ ends, before relaxing and in one cell of its face, in O, Mo at 1.1 Å, O at 2.1 Å, O at 2.5 Å"], "other_endings": [], "bonding": "shortest distance across 1.97 Å (O–Li, the film's atom first); contacts within 1.17 times their covalent radii and 0.7 Å of both atoms' shortest: O–Li 4.8 per nm² at 1.97–2.10 Å, Mo–I 1.6 per nm² at 2.88–3.03 Å", "structure": {"cell_A": [[4.222, 8.443, 0.0], [-12.665, 4.222, 0.0], [0.0, 0.0, 46.08]], "symbols": "Li I Li I Li I Li I Li I Li I Li I Li I Li I Li I Li I Li I Li I Li I Li I Li I Li I Li I Li I Li I Li I Li I Li I Li I Li I Li I Li I Li I Li I Li I Li I Li I Li I Li I Li I Li I Li I Li I Li I Li I Li I Li I Li I Li I Li I Li I Li I Li I Li I O Mo O O Mo O O Mo O O Mo O O Mo O O Mo O O Mo O O Mo O O Mo O O Mo O O Mo O O Mo O O Mo O O Mo O O Mo O O Mo O O Mo O O Mo O O Mo O O Mo O O Mo O O Mo O O Mo O O Mo O O Mo O O Mo O O Mo O O Mo O O Mo O O Mo O O Mo O O Mo O O Mo O O Mo O O Mo O O Mo O O Mo O O Mo O O Mo O O Mo O O Mo O O Mo O O Mo O O Mo O O Mo O", "substrate_atoms": 98, "positions_from_the_learned_potential_A": [[-8.44, 4.22, 6.91], [-6.33, 6.33, 6.65], [-6.32, 6.34, 9.58], [-8.44, 4.22, 9.71], [-8.44, 4.22, 12.62], [-6.33, 6.33, 12.62], [-6.33, 6.33, 15.61], [-8.44, 4.22, 15.61], [-8.44, 4.22, 18.6], [-6.33, 6.33, 18.6], [-6.13, 6.33, 21.92], [-8.45, 4.23, 21.55], [-8.68, 4.06, 24.28], [-5.82, 6.12, 24.77], [-8.44, 8.44, 6.91], [-6.33, 10.55, 6.65], [-6.32, 10.56, 9.58], [-8.44, 8.44, 9.71], [-8.44, 8.44, 12.62], [-6.33, 10.55, 12.62], [-6.33, 10.55, 15.61], [-8.44, 8.44, 15.61], [-8.44, 8.44, 18.6], [-6.33, 10.55, 18.6], [-6.44, 10.49, 21.78], [-8.39, 8.4, 21.57], [-8.06, 7.58, 25.35], [-6.51, 10.61, 24.78], [-4.22, 4.22, 6.91], [-2.11, 6.33, 6.65], [-2.1, 6.34, 9.58], [-4.22, 4.22, 9.71], [-4.22, 4.22, 12.62], [-2.11, 6.33, 12.62], [-2.11, 6.33, 15.61], [-4.22, 4.22, 15.61], [-4.22, 4.22, 18.6], [-2.11, 6.33, 18.6], [-2.21, 6.3, 21.39], [-4.18, 4.19, 21.52], [-4.5, 3.57, 25.54], [-1.47, 7.52, 26.76], [-4.22, 8.44, 6.91], [-2.11, 10.55, 6.65], [-6.32, 2.12, 9.58], [-4.22, 8.44, 9.71], [-4.22, 8.44, 12.62], [-2.11, 10.55, 12.62], [-2.11, 10.55, 15.61], [-4.22, 8.44, 15.61], [-4.22, 8.44, 18.6], [-2.11, 10.55, 18.6], [-2.14, 10.54, 21.57], [-4.23, 8.42, 21.51], [-4.41, 9.11, 25.85], [-2.22, 10.41, 24.34], [-12.66, 4.22, 6.91], [-10.55, 6.33, 6.65], [-10.54, 6.34, 9.58], [-8.44, 12.66, 9.71], [-12.66, 4.22, 12.62], [-10.55, 6.33, 12.62], [-10.55, 6.33, 15.61], [0.0, 0.0, 15.61], [0.0, 0.0, 18.6], [-10.55, 6.33, 18.6], [-10.64, 6.44, 21.73], [-0.01, 0.02, 21.57], [3.95, 8.3, 25.37], [-10.45, 6.42, 24.53], [0.01, 4.22, 6.91], [2.12, 6.33, 6.65], [2.12, 6.34, 9.58], [0.0, 4.22, 9.71], [0.0, 4.22, 12.62], [2.11, 6.33, 12.62], [2.11, 6.33, 15.61], [-0.0, 4.22, 15.61], [-0.0, 4.22, 18.6], [2.11, 6.33, 18.6], [2.21, 6.23, 21.7], [-0.03, 4.27, 21.53], [0.51, 4.38, 25.77], [1.92, 6.4, 24.47], [0.01, 8.44, 6.91], [-2.11, 2.11, 6.65], [-2.1, 2.12, 9.58], [0.0, 8.44, 9.71], [-0.0, 8.44, 12.62], [-2.11, 2.11, 12.62], [-2.11, 2.11, 15.61], [-0.0, 8.44, 15.61], [-0.0, 8.44, 18.6], [-2.11, 2.11, 18.6], [-1.99, 2.19, 21.79], [-0.04, 8.43, 21.49], [0.29, 8.67, 24.22], [-2.05, 2.2, 24.73], [-5.31, 3.32, 39.43], [-4.06, 3.9, 38.1], [-7.43, 6.43, 37.24], [-4.88, 5.1, 36.95], [-6.61, 5.27, 35.77], [-6.01, 6.89, 34.77], [-5.79, 4.06, 34.52], [-4.04, 3.87, 33.43], [-7.44, 6.5, 32.35], [-4.85, 5.04, 32.14], [-6.52, 5.34, 31.1], [-6.06, 6.88, 29.87], [-5.82, 4.12, 29.63], [-4.03, 3.74, 28.8], [-8.04, 7.33, 27.33], [-3.43, 10.35, 39.43], [-6.4, 2.49, 38.1], [-9.78, 5.02, 37.24], [-7.23, 3.69, 36.95], [-8.95, 3.86, 35.77], [-8.35, 5.48, 34.77], [-3.91, 11.1, 34.52], [-6.39, 2.46, 33.43], [-9.84, 5.09, 32.36], [-7.27, 3.73, 32.07], [-9.1, 3.83, 31.11], [-8.31, 5.43, 29.99], [-3.94, 11.15, 29.68], [-6.4, 2.47, 28.72], [-10.1, 5.57, 27.59], [-10.47, 6.13, 39.43], [-9.22, 6.71, 38.1], [0.07, 5.02, 37.24], [-10.04, 7.91, 36.95], [0.9, 3.86, 35.77], [1.5, 5.48, 34.77], [-10.95, 6.87, 34.52], [-9.2, 6.68, 33.43], [0.04, 5.08, 32.38], [-10.03, 7.87, 32.12], [0.88, 3.89, 31.07], [1.43, 5.48, 29.93], [-10.93, 6.87, 29.62], [-9.09, 6.64, 28.82], [0.08, 4.93, 27.57], [-2.96, 4.73, 39.43], [-1.71, 5.3, 38.1], [-5.09, 7.84, 37.24], [-2.54, 6.5, 36.95], [-4.26, 6.67, 35.77], [-3.66, 8.29, 34.77], [-3.44, 5.47, 34.52], [-1.69, 5.27, 33.43], [-5.15, 7.89, 32.34], [-2.59, 6.52, 32.06], [-4.39, 6.61, 31.07], [-3.57, 8.17, 29.95], [-3.49, 5.44, 29.58], [-1.53, 5.28, 28.65], [-5.46, 8.53, 27.52], [-5.78, 8.95, 39.43], [-4.53, 9.52, 38.1], [-7.9, 12.06, 37.24], [-5.35, 10.73, 36.95], [-7.08, 10.9, 35.77], [-10.7, 4.07, 34.77], [-6.26, 9.69, 34.52], [-4.51, 9.5, 33.43], [-7.91, 12.12, 32.36], [-5.32, 10.68, 32.16], [-6.98, 10.96, 31.11], [-10.76, 4.06, 29.9], [-6.21, 9.71, 29.64], [-4.39, 9.43, 28.86], [-0.02, 0.19, 27.33], [-0.15, 0.5, 39.43], [-11.56, 5.3, 38.1], [-2.27, 3.62, 37.24], [0.28, 2.28, 36.95], [-1.45, 2.45, 35.77], [-0.85, 4.07, 34.77], [-0.63, 1.25, 34.52], [-11.54, 5.27, 33.43], [-2.3, 3.67, 32.36], [0.27, 2.24, 32.12], [-1.4, 2.53, 31.12], [-0.87, 4.08, 29.96], [-0.69, 1.35, 29.64], [-11.62, 5.2, 28.73], [-2.73, 4.2, 27.51], [-8.12, 7.54, 39.43], [-6.87, 8.12, 38.1], [2.42, 6.43, 37.24], [-7.7, 9.32, 36.95], [-9.42, 9.49, 35.77], [-8.82, 11.11, 34.77], [-8.6, 8.28, 34.52], [-6.85, 8.09, 33.43], [2.38, 6.49, 32.36], [-7.73, 9.34, 32.06], [-9.58, 9.47, 31.11], [-8.76, 11.06, 29.99], [-8.67, 8.39, 29.64], [-6.93, 8.06, 28.74], [2.15, 6.98, 27.58], [1.73, 7.54, 39.43], [2.98, 8.12, 38.1], [-4.62, 2.21, 37.24], [-2.07, 0.88, 36.95], [0.43, 9.49, 35.77], [-3.19, 2.67, 34.77], [1.25, 8.28, 34.52], [3.0, 8.09, 33.43], [-4.67, 2.25, 32.34], [-2.1, 0.88, 32.05], [0.32, 9.42, 31.06], [-3.2, 2.56, 29.95], [1.27, 8.27, 29.58], [3.11, 8.04, 28.83], [-5.13, 3.08, 27.36], [-0.62, 6.13, 39.43], [0.63, 6.71, 38.1], [-2.74, 9.24, 37.24], [-0.19, 7.91, 36.95], [-1.92, 8.08, 35.77], [-1.32, 9.7, 34.77], [-1.1, 6.87, 34.52], [0.65, 6.68, 33.43], [-2.75, 9.32, 32.34], [-0.15, 7.86, 32.16], [-1.79, 8.13, 31.09], [-1.34, 9.67, 29.86], [-1.05, 6.82, 29.8], [0.55, 6.54, 28.63], [-3.42, 10.16, 27.39]], "relaxed_positions_A": [[-8.44, 4.22, 6.91], [-6.33, 6.33, 6.65], [-6.32, 6.34, 9.58], [-8.44, 4.22, 9.71], [-8.44, 4.22, 12.62], [-6.33, 6.33, 12.62], [-6.33, 6.33, 15.61], [-8.44, 4.22, 15.61], [-8.44, 4.22, 18.6], [-6.33, 6.33, 18.6], [-6.21, 6.31, 21.73], [-8.46, 4.24, 21.59], [-8.62, 4.13, 24.32], [-5.88, 6.02, 24.88], [-8.44, 8.44, 6.91], [-6.33, 10.55, 6.65], [-6.32, 10.56, 9.58], [-8.44, 8.44, 9.71], [-8.44, 8.44, 12.62], [-6.33, 10.55, 12.62], [-6.33, 10.55, 15.61], [-8.44, 8.44, 15.61], [-8.44, 8.44, 18.6], [-6.33, 10.55, 18.6], [-6.41, 10.52, 21.64], [-8.39, 8.44, 21.62], [-8.09, 7.52, 25.43], [-6.49, 10.7, 24.96], [-4.22, 4.22, 6.91], [-2.11, 6.33, 6.65], [-2.1, 6.34, 9.58], [-4.22, 4.22, 9.71], [-4.22, 4.22, 12.62], [-2.11, 6.33, 12.62], [-2.11, 6.33, 15.61], [-4.22, 4.22, 15.61], [-4.22, 4.22, 18.6], [-2.11, 6.33, 18.6], [-2.2, 6.29, 21.36], [-4.19, 4.19, 21.56], [-4.54, 3.54, 25.53], [-1.6, 7.42, 26.73], [-4.22, 8.44, 6.91], [-2.11, 10.55, 6.65], [-6.32, 2.12, 9.58], [-4.22, 8.44, 9.71], [-4.22, 8.44, 12.62], [-2.11, 10.55, 12.62], [-2.11, 10.55, 15.61], [-4.22, 8.44, 15.61], [-4.22, 8.44, 18.6], [-2.11, 10.55, 18.6], [-2.13, 10.53, 21.49], [-4.24, 8.4, 21.56], [-4.4, 9.11, 25.82], [-2.22, 10.36, 24.35], [-12.66, 4.22, 6.91], [-10.55, 6.33, 6.65], [-10.54, 6.34, 9.58], [-8.44, 12.66, 9.71], [-12.66, 4.22, 12.62], [-10.55, 6.33, 12.62], [-10.55, 6.33, 15.61], [0.0, 0.0, 15.61], [0.0, 0.0, 18.6], [-10.55, 6.33, 18.6], [-10.63, 6.46, 21.58], [-0.0, 0.04, 21.63], [4.11, 8.52, 25.24], [-10.51, 6.5, 24.51], [0.01, 4.22, 6.91], [2.12, 6.33, 6.65], [2.12, 6.34, 9.58], [0.0, 4.22, 9.71], [0.0, 4.22, 12.62], [2.11, 6.33, 12.62], [2.11, 6.33, 15.61], [0.0, 4.22, 15.61], [0.0, 4.22, 18.6], [2.11, 6.33, 18.6], [2.19, 6.28, 21.66], [-0.04, 4.3, 21.58], [0.46, 4.39, 25.67], [1.94, 6.51, 24.57], [0.01, 8.44, 6.91], [-2.11, 2.11, 6.65], [-2.1, 2.12, 9.58], [0.0, 8.44, 9.71], [0.0, 8.44, 12.62], [-2.11, 2.11, 12.62], [-2.11, 2.11, 15.61], [0.0, 8.44, 15.61], [0.0, 8.44, 18.6], [-2.11, 2.11, 18.6], [-2.02, 2.2, 21.6], [-0.02, 8.43, 21.51], [0.3, 8.74, 24.21], [-2.06, 2.27, 24.82], [-5.28, 3.26, 39.41], [-4.04, 3.84, 38.08], [-7.41, 6.37, 37.22], [-4.86, 5.04, 36.93], [-6.58, 5.21, 35.75], [-5.99, 6.83, 34.75], [-5.76, 4.0, 34.5], [-4.02, 3.81, 33.41], [-7.42, 6.43, 32.34], [-4.84, 4.97, 32.11], [-6.5, 5.29, 31.07], [-6.06, 6.86, 29.86], [-5.83, 4.11, 29.56], [-4.02, 3.69, 28.77], [-8.0, 7.24, 27.38], [-3.41, 10.3, 39.41], [-6.38, 2.43, 38.08], [-9.75, 4.97, 37.22], [-7.21, 3.63, 36.93], [-8.93, 3.8, 35.75], [-8.33, 5.42, 34.75], [-3.89, 11.04, 34.5], [-6.36, 2.4, 33.41], [-9.81, 5.02, 32.34], [-7.24, 3.66, 32.04], [-9.1, 3.77, 31.07], [-8.32, 5.37, 29.95], [-3.97, 11.11, 29.63], [-6.42, 2.43, 28.73], [-10.12, 5.64, 27.47], [-10.44, 6.08, 39.41], [-9.2, 6.65, 38.08], [0.1, 4.97, 37.22], [-10.02, 7.85, 36.93], [0.92, 3.8, 35.75], [1.52, 5.42, 34.75], [-10.92, 6.82, 34.5], [-9.18, 6.63, 33.41], [0.05, 5.01, 32.36], [-10.01, 7.83, 32.06], [0.8, 3.82, 31.06], [1.44, 5.43, 29.97], [-10.96, 6.92, 29.58], [-9.15, 6.59, 28.82], [0.07, 4.91, 27.52], [-2.94, 4.67, 39.41], [-1.69, 5.25, 38.08], [-5.06, 7.78, 37.22], [-2.52, 6.45, 36.93], [-4.24, 6.62, 35.75], [-3.64, 8.24, 34.75], [-3.42, 5.41, 34.5], [-1.67, 5.22, 33.41], [-5.12, 7.82, 32.33], [-2.56, 6.46, 32.04], [-4.39, 6.55, 31.04], [-3.58, 8.12, 29.94], [-3.51, 5.41, 29.53], [-1.55, 5.27, 28.63], [-5.45, 8.49, 27.43], [-5.75, 8.89, 39.41], [-4.51, 9.47, 38.08], [-7.88, 12.0, 37.22], [-5.33, 10.67, 36.93], [-7.05, 10.84, 35.75], [-10.68, 4.02, 34.75], [-6.23, 9.63, 34.5], [-4.49, 9.44, 33.41], [-7.89, 12.05, 32.36], [-5.31, 10.61, 32.13], [-7.0, 10.92, 31.08], [-10.73, 4.04, 29.87], [-6.25, 9.75, 29.55], [-4.44, 9.37, 28.84], [-0.03, 0.23, 27.31], [-0.12, 0.45, 39.41], [-11.54, 5.25, 38.08], [-2.25, 3.56, 37.22], [0.3, 2.23, 36.93], [-1.42, 2.4, 35.75], [-0.83, 4.02, 34.75], [-0.6, 1.19, 34.5], [-11.52, 5.22, 33.41], [-2.25, 3.6, 32.35], [0.31, 2.17, 32.1], [-1.34, 2.47, 31.06], [-0.89, 4.06, 29.94], [-0.64, 1.33, 29.57], [-11.53, 5.24, 28.72], [-2.73, 4.07, 27.49], [-8.1, 7.48, 39.41], [-6.85, 8.06, 38.08], [2.44, 6.37, 37.22], [-7.68, 9.26, 36.93], [-9.4, 9.43, 35.75], [-8.8, 11.05, 34.75], [-8.58, 8.22, 34.5], [-6.83, 8.03, 33.41], [2.43, 6.41, 32.35], [-7.68, 9.25, 32.03], [-9.5, 9.46, 31.06], [-8.76, 11.09, 29.99], [-8.66, 8.38, 29.53], [-6.85, 8.06, 28.72], [2.35, 6.63, 27.73], [1.75, 7.48, 39.41], [3.0, 8.06, 38.08], [-4.59, 2.15, 37.22], [-2.05, 0.82, 36.93], [0.45, 9.43, 35.75], [-3.17, 2.61, 34.75], [1.27, 8.22, 34.5], [3.02, 8.03, 33.41], [-4.64, 2.18, 32.32], [-2.06, 0.8, 32.0], [0.32, 9.36, 31.02], [-3.16, 2.53, 29.93], [1.27, 8.23, 29.44], [3.11, 7.98, 28.7], [-5.12, 3.03, 27.36], [-0.59, 6.08, 39.41], [0.65, 6.65, 38.08], [-2.72, 9.19, 37.22], [-0.17, 7.85, 36.93], [-1.89, 8.02, 35.75], [-1.3, 9.65, 34.75], [-1.07, 6.82, 34.5], [0.67, 6.63, 33.41], [-2.73, 9.26, 32.32], [-0.12, 7.81, 32.12], [-1.77, 8.08, 31.04], [-1.34, 9.65, 29.83], [-1.03, 6.8, 29.77], [0.54, 6.43, 28.62], [-3.41, 10.08, 27.4]], "largest_force_eV_per_A": 0.072}, "notes_on_the_results": {"warnings": ["The Fermi level has reached r²SCAN's own valence band, whose carriers hold it back, so the barriers are less sure. The edges are read just behind the relaxed atoms.", "The joined cell has rearranged, moving an atom of I in LiI by 2.5 Å, and another search could end elsewhere."]}, "run_times": ["structure search with the learned potential PET-MAD and D3 (233 atoms): 761 s on 16 vCPUs (AMD EPYC).", "r²SCAN+rVV10 potentials and edges of a bulk crystal in our DFT code (2 atoms): 4 s on 16 vCPUs (AMD EPYC).", "HSE06 band edges of a bulk crystal in our DFT code (2 atoms): 6 s on 16 vCPUs (AMD EPYC).", "r²SCAN+rVV10 relaxation of a slab in our DFT code, 3 runs (98 to 233 atoms): 61 to 3,227 s each on 16 vCPUs (AMD EPYC).", "r²SCAN+rVV10 single point of a slab in our DFT code (233 atoms): 531 s on 60 vCPUs (Intel Xeon).", "r²SCAN+rVV10 single point of a slab in our DFT code, 2 runs (98 to 135 atoms): 156 to 207 s each on 16 vCPUs (AMD EPYC)."]}